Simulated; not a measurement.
{"formula": "SrSb2F12", "space_group": "C2", "property": "phonon spectrum", "method": {"name": "harmonic phonons by finite displacements in r²SCAN+rVV10", "program": "Our DFT code for the forces and phonopy 4.13 for the interpolation, with our own scripts for the force constants and sums", "known_error": "In our tests of r²SCAN, 11 of 136 crystals with a measured structure had an imaginary mode, and in 7 crystals whose lowest mode was at 20i to 73i cm⁻¹, VASP's lay within 9 cm⁻¹ of it."}, "notes": ["The force constants are from frozen waves at 6 distinct wavevectors, on a superlattice that is at least 10 Å across.", "The LO–TO splitting is from Born charges and ε∞ found by perturbation theory in our DFT code with r²SCAN.", "The optical frequencies at Γ are without the shift of the longitudinal modes.", "The zone's boundary is listed only where a wave doubles the cell.", "The dispersion's lines are in the reciprocal axes of the conventional cell, and run from Γ up to the wave that doubles the primitive cell. A point with * is interpolated, which is least sure for the lowest branches, and can make a real mode imaginary. At ζ = 0 the longitudinal modes have their shift for that direction. A mode with * that lies below the lowest calculated one may be the interpolation's own error.", "A negative frequency is an imaginary one.", "Wavevectors q are in the reciprocal axes of the conventional cell. After ≡ comes the shortest equivalent one.", "The values leave out spin–orbit coupling.", "The remaining notes are on the crystal's structure and ground state.", "The gap of a halide in r²SCAN+rVV10 is typically 25 to 35% too narrow, by our tests."], "caution": "Some of these results are doubtful; see the notes after them.", "structure": {"cell": {"a": 5.233, "b": 8.953, "c": 9.704, "beta": 100.85}, "sites": [["Sr", "2a", 0, 0, 0], ["Sb", "4c", 0.0968, 0.6645, 0.2809], ["F", "4c", 0.0723, 0.5156, 0.8521], ["F", "4c", 0.1104, 0.8017, 0.8509], ["F", "4c", 0.1663, 0.1791, 0.8513], ["F", "4c", 0.1815, 0.6529, 0.6251], ["F", "4c", 0.2004, 0.0131, 0.625], ["F", "4c", 0.2334, 0.325, 0.6215]], "relaxed_in": "r²SCAN+rVV10", "starting_structure": "a guess, made by putting other elements into another crystal's structure, and relaxing or resizing it with learned potentials"}, "values": {"has_imaginary_modes": true, "most_imaginary_frequency_cm-1": -21, "most_imaginary_at": "q = (1, 0, 1/2) ≡ (0, 1, 1/2)", "highest_frequency_cm-1": 720, "optical_frequencies_at_gamma_cm-1": [47, 50, 52, 69, 73, 78, 92, 93, 127, 139, 139, 152, 170, 178, 185, 189, 220, 227, 247, 248, 251, 252, 266, 285, 298, 306, 308, 312, 312, 315, 499, 500, 509, 510, 580, 615, 673, 676, 685, 688, 689, 703], "highest_longitudinal_frequency_at_gamma_cm-1": 719, "frequencies_at_zone_boundary_cm-1": {"q = (1, 0, 1/2) ≡ (0, 1, 1/2)": [-21, 18, 33, 46, 51, 52, 56, 73, 83, 84, 104, 111, 143, 144, 148, 176, 179, 192, 198, 213, 213, 251, 257, 260, 265, 268, 279, 282, 303, 316, 317, 328, 330, 504, 508, 514, 540, 582, 586, 674, 675, 688, 691, 700, 716], "q = (1/2, 1/2, 0)": [-11, 9, 20, 41, 56, 60, 62, 65, 69, 90, 109, 113, 140, 143, 148, 174, 186, 188, 192, 208, 231, 242, 253, 257, 269, 270, 278, 281, 305, 314, 316, 326, 333, 504, 506, 515, 541, 579, 588, 677, 680, 688, 690, 701, 711], "q = (1, 0, 0) ≡ (0, 1, 0)": [-5, 8, 16, 26, 59, 60, 61, 70, 71, 96, 106, 112, 139, 145, 147, 179, 182, 192, 194, 206, 232, 241, 255, 257, 267, 270, 278, 280, 305, 316, 318, 325, 333, 503, 508, 515, 541, 578, 589, 673, 676, 689, 690, 697, 719], "q = (1/2, 1/2, 1/2)": [7, 13, 27, 43, 47, 52, 56, 71, 83, 93, 103, 108, 140, 145, 148, 179, 183, 188, 191, 214, 218, 250, 253, 263, 268, 270, 275, 282, 304, 314, 317, 327, 333, 504, 507, 514, 541, 583, 584, 678, 679, 688, 690, 703, 708], "q = (0, 0, 1/2)": [19, 24, 39, 43, 46, 55, 62, 68, 72, 96, 103, 125, 137, 141, 161, 171, 177, 180, 194, 225, 246, 247, 248, 251, 253, 273, 289, 306, 307, 310, 312, 314, 315, 499, 500, 509, 510, 615, 616, 676, 676, 688, 688, 702, 704]}, "dispersion_cm-1": {"(ζ, 0, 0)": {"ζ = 0": [0, 0, 0, 48, 50, 52, 69, 75, 78, 93, 93, 127, 139, 149, 152, 170, 179, 185, 189, 220, 227, 248, 251, 252, 264, 270, 285, 298, 306, 308, 311, 315, 336, 499, 503, 510, 524, 581, 615, 676, 678, 688, 689, 704, 712], "ζ = 1/2*": [-15, 16, 30, 42, 50, 58, 63, 66, 71, 95, 102, 111, 141, 145, 149, 176, 186, 188, 192, 207, 231, 243, 255, 257, 268, 270, 276, 283, 305, 311, 319, 324, 335, 503, 507, 517, 537, 579, 589, 677, 681, 690, 693, 699, 708], "ζ = 3/4*": [-21, 20, 30, 37, 51, 63, 64, 66, 71, 93, 100, 110, 141, 144, 151, 178, 183, 193, 194, 204, 233, 242, 254, 260, 267, 269, 274, 282, 304, 312, 321, 324, 334, 502, 508, 520, 537, 578, 586, 675, 679, 689, 695, 697, 712], "ζ = 1": [-5, 8, 16, 26, 59, 60, 61, 70, 71, 96, 106, 112, 139, 145, 147, 179, 182, 192, 194, 206, 232, 241, 255, 257, 267, 270, 278, 280, 305, 316, 318, 325, 333, 503, 508, 515, 541, 578, 589, 673, 676, 689, 690, 697, 719]}, "(0, ζ, 0)": {"ζ = 0": [0, 0, 0, 47, 50, 52, 69, 73, 82, 92, 93, 127, 139, 150, 152, 170, 178, 185, 189, 220, 227, 247, 248, 251, 266, 272, 285, 298, 306, 310, 312, 314, 335, 500, 503, 509, 525, 580, 615, 673, 676, 685, 688, 703, 719], "ζ = 1/2*": [-5, 12, 31, 33, 50, 56, 64, 67, 75, 95, 108, 113, 139, 147, 149, 176, 180, 188, 192, 214, 230, 244, 251, 254, 266, 270, 281, 286, 308, 312, 315, 322, 335, 503, 507, 508, 534, 579, 603, 673, 677, 687, 693, 693, 720], "ζ = 3/4*": [-14, 13, 27, 33, 55, 57, 60, 69, 72, 96, 107, 112, 139, 146, 147, 178, 182, 191, 194, 209, 231, 242, 253, 256, 267, 270, 279, 281, 306, 315, 316, 324, 334, 504, 507, 512, 539, 578, 593, 673, 677, 689, 690, 696, 720], "ζ = 1": [-5, 8, 16, 26, 59, 60, 61, 70, 71, 96, 106, 112, 139, 145, 147, 179, 182, 192, 194, 206, 232, 241, 255, 257, 267, 270, 278, 280, 305, 316, 318, 325, 333, 503, 508, 515, 541, 578, 589, 673, 676, 689, 690, 697, 719]}, "(0, 0, ζ)": {"ζ = 0": [0, 0, 0, 48, 52, 59, 69, 75, 78, 92, 93, 127, 139, 140, 161, 170, 179, 185, 189, 227, 239, 247, 248, 251, 252, 281, 285, 306, 308, 311, 311, 314, 315, 499, 500, 509, 510, 615, 617, 676, 676, 688, 689, 703, 704], "ζ = 1/4*": [12, 15, 25, 43, 52, 62, 66, 68, 73, 95, 99, 125, 138, 141, 161, 172, 175, 184, 191, 226, 242, 247, 248, 251, 252, 276, 287, 306, 307, 311, 312, 314, 315, 499, 500, 509, 510, 615, 617, 676, 676, 688, 689, 702, 704], "ζ = 1/2": [19, 24, 39, 43, 46, 55, 62, 68, 72, 96, 103, 125, 137, 141, 161, 171, 177, 180, 194, 225, 246, 247, 248, 251, 253, 273, 289, 306, 307, 310, 312, 314, 315, 499, 500, 509, 510, 615, 616, 676, 676, 688, 688, 702, 704]}}, "density_of_states": {"bin_width_cm-1": 40, "percent_of_modes": [6, 12, 7, 7, 9, 4, 13, 10, 4, 0, 0, 0, 7, 2, 4, 1, 4, 9], "percent_imaginary": 1.1}, "mean_frequency_cm-1": null, "zero_point_energy_meV_per_atom": null, "vibrational_entropy_J_per_K_mol_atoms": null, "isochoric_heat_capacity_J_per_K_mol_atoms": null}, "ground_state": {"method": "r²SCAN+rVV10", "program": "our DFT code", "energy_above_hull_meV_per_atom": 33, "magnetic_order": "none"}, "notes_on_the_results": {"notes": ["There are imaginary modes at 3 of the 6 wavevectors that were calculated. The lowest calculated mode is 21i cm⁻¹ at q = (1, 0, 1/2) ≡ (0, 1, 1/2). It has 56% of its kinetic energy on F, 26% on Sr and 18% on Sb. F moves furthest. So the crystal would probably distort at 0 K, unless zero-point motion prevents it. Heat can make such a structure stable, which harmonic phonons can't show.", "The sums over the modes don't count as values, since they need every mode to be real. With every imaginary mode, which is 1.1% of all, taken as a real one of the same size, the sums over the zone give a mean frequency of 292 cm⁻¹, a zero-point energy of 54.4 meV per atom, and at 298 K an entropy of 28.7 and a heat capacity of 20.3 J/(K·mol of atoms). The lowest gap in the spectrum runs from 127 to 137 cm⁻¹.", "The remaining notes are on the crystal's structure and ground state.", "The crystal's relaxation began in space group P1 with 15 atoms in the primitive cell, and ended within 0.03 Å of the higher symmetry of space group C2.", "The crystal lies 33 meV per atom above another structure of this formula, one built by analogy with a form of AgSb₂F₁₂, in space group P-1."]}, "run_times": {"this_property": ["Our DFT code, r²SCAN+rVV10 single point (15 atoms, 64 k-points): 13 s on 4 vCPUs (AMD EPYC).", "Our DFT code, r²SCAN+rVV10 single point, 209 runs: from 4 s (15 atoms, 64 k-points) to 50 s (30 atoms, 32 k-points) on 16 vCPUs, summing to 47 min.", "Our DFT code, r²SCAN DFPT permittivity and Born charges with their ground state (15 atoms, 60 k-points, further k-points of its own for the field's response): 13 s on 16 vCPUs (AMD EPYC).", "phonopy, phonon spectrum and thermal properties from given force constants (15 atoms): 5 s on 4 vCPUs (AMD EPYC).", "phonopy, phonon density of states from given force constants (15 atoms): 3 s on 4 vCPUs (AMD EPYC).", "phonopy, phonon dispersion from given force constants (15 atoms): 2 s on 4 vCPUs (AMD EPYC).", "Together these used 13 vCPU-hours."]}}